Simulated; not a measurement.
{"formula": "BaSr2Si3O9", "space_group": "P-1", "property": "orbital make-up of the electronic states", "method": {"name": "r²SCAN, with Löwdin's projections of the states", "program": "our DFT code", "known_error": "In our tests on 61 crystals, our DFT code and VASP agreed within 0.05 eV on a centre and 1 point on a share nine times in ten, but another choice of orbitals often changes a share by 10 to 60% of itself, and typically moves a centre by 0.1 eV, or by 0.3 for an early metal's d and 0.7 for a metal's p."}, "notes": ["Our DFT code projects the states on free atoms' orbitals, made orthogonal by Löwdin's method, and our own script averages over energy, so counts and shares are approximate.", "A shell's centre is the mean energy of the middle 80% of its filled states, over all its element's atoms, and its marks are the means around their 10% and 90% points. Its count includes its share of the bonds, so a formally empty shell has one too.", "What a shell has below the lowest energy that is counted, as in the 2s bands of N, O and F, is left out, so its count can be short.", "Energies are from the valence-band top, and states are counted down to −12 eV, or −17 for Ba 5p. A shell may have gaps between its marks, so its centre is a mean and needn't be a level. Weight in a distant band can pull a mark far out, and the centre too.", "The shares of the highest filled and the lowest empty state are means over any states that are degenerate with them. Those within 0.3 eV can differ, since a flatter band nearby can outweigh that state.", "The empty d shells of Ba and Sr are projected on for the shares, and not for the counts.", "The d shells of Ba and Sr are wide enough to take in part of the neighbours' states, so their weight in the filled states can be too high.", "These states are calculated without spin–orbit coupling, which would split Ba 5p.", "The remaining notes are on the crystal's structure and ground state.", "The gap in r²SCAN is typically 20 to 30% too narrow, by our tests."], "caution": "Some of these results are doubtful; see the notes after them.", "values": {"filled_shells": {"Ba 5p": {"electrons_per_atom": 5.9, "centre_eV": -10.55, "lower_mark_eV": -10.7, "upper_mark_eV": -9.8}, "Si 3p": {"electrons_per_atom": 0.9, "centre_eV": -4.04, "lower_mark_eV": -6.6, "upper_mark_eV": -1.6}, "O 2p": {"electrons_per_atom": 5.2, "centre_eV": -2.25, "lower_mark_eV": -5.5, "upper_mark_eV": -0.6}}, "shares_within_0.3_eV_of_the_valence_band_top_percent": {"O 2p": 95, "Sr 4d": 1, "Ba 5d": 1, "Si 3p": 1, "the rest": 2}, "shares_within_0.3_eV_of_the_conduction_band_bottom_percent": {"Ba 5d": 4, "O 2p": 3, "Sr 4d": 2, "Si 3p": 1, "the rest": 90}, "shares_of_the_highest_filled_state_percent": {"O 2p": 96, "Ba 5d": 1, "the rest": 2}, "shares_of_the_lowest_empty_state_percent": {"Ba 5d": 4, "Sr 4d": 1, "O 2p": 1, "Si 3p": 1, "the rest": 93}}, "structure": {"cell": {"a": 6.93, "b": 6.949, "c": 9.882, "alpha": 82.87, "beta": 69.8, "gamma": 77.03}, "sites": [["Ba", "2i", 0.1932, 0.0617, 0.1529], ["Sr", "2i", 0.2548, 0.736, 0.5019], ["Sr", "2i", 0.4307, 0.571, 0.831], ["Si", "2i", 0.013, 0.5597, 0.2025], ["Si", "2i", 0.2233, 0.2293, 0.5238], ["Si", "2i", 0.3415, 0.1058, 0.7853], ["O", "2i", 0.0029, 0.3526, 0.6421], ["O", "2i", 0.109, 0.2431, 0.8734], ["O", "2i", 0.1147, 0.6173, 0.761], ["O", "2i", 0.1532, 0.1209, 0.4207], ["O", "2i", 0.2496, 0.4932, 0.1012], ["O", "2i", 0.3081, 0.0535, 0.6361], ["O", "2i", 0.3824, 0.9149, 0.8875], ["O", "2i", 0.3903, 0.3684, 0.4488], ["O", "2i", 0.4764, 0.7708, 0.2482]], "relaxed_in": "r²SCAN", "starting_structure": "a guess, made by putting other elements into another crystal's structure, and relaxing or resizing it with learned potentials"}, "ground_state": {"method": "r²SCAN", "program": "our DFT code", "energy_above_hull_meV_per_atom": 2, "magnetic_order": "none"}, "notes_on_the_results": {"notes": ["The highest energy at which Ba 5p holds most of the states is −10.41 eV, and the next band begins 3.05 eV above that.", "The rest of the states lies in shells that aren't named, such as most elements' outer s, or in no orbital, as between the atoms. At the conduction-band bottom it is so large that the named shells are a poor description. Most metals' empty p shells aren't projected on, so their neighbours' counts and shares take in part of that weight."]}, "run_times": {"this_property": ["Our DFT code, r²SCAN single point with density of states, 2 runs (30 atoms, 48 k-points, 432-point k-mesh for the density of states): 94 s to 1.9 min each on 16 vCPUs (AMD EPYC).", "Of these, the runs added for the analysis of the shells (methods run: r²SCAN) used 25 vCPU-minutes.", "Of these, the runs added for the analysis of the band edges (methods run: r²SCAN) used 30 vCPU-minutes.", "A calculation may also rest on runs that weren't added for it."]}}